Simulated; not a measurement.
{"series": "Ordered monolayers: R–PO(OH)₂ → RPO₃* + H₂; bare Au(111); 3.43 molecules per nm²", "what_changes": "the tail", "about": "These values are gathered from the members' own records, and the series may have further members that aren't given here. A pair of members is compared in the methods that have both. The methods disagree on it if two put it in opposite orders, each by more than any stated margin, and it's otherwise too close to tell if one is within that margin. Signs are counted likewise. A percentage is null where the mean size is within the margin. Agreement between methods doesn't show that they're right.", "quantities": [{"quantity": "the energy of the equation, per molecule, in eV", "methods_and_checks": ["Plane-wave PAW DFT in VASP 6.6.1, at 0 K with no vibrations. rev-vdW-DF2 relaxed the structures, and r²SCAN+rVV10, optB88-vdW and BEEF-vdW are single points on those. These calculations missed our marks against measured monolayers, as their changes of work function are off by 69 to 87%, mostly too negative, and their energies are unchecked. A second, harder search of 55 random layers found a packing over 0.1 eV lower for 3 of them, by up to 0.3 eV (16%). It moved their changes of work function, which depend strongly on the packing, by about 0.14 eV (12%) on average, and by up to 1.6 eV."], "members": [{"member": "R = butyl", "rev-vdW-DF2": 0.89, "r²SCAN+rVV10": 0.8, "optB88-vdW": 0.67, "BEEF-vdW": 1.54}, {"member": "R = phenyl", "rev-vdW-DF2": 0.89, "r²SCAN+rVV10": 0.82, "optB88-vdW": 0.72, "BEEF-vdW": 1.35}, {"member": "R = octyl", "rev-vdW-DF2": 0.65, "r²SCAN+rVV10": 0.6, "optB88-vdW": 0.34, "BEEF-vdW": 1.12}, {"member": "R = 1H,1H,2H,2H-perfluorodecyl", "rev-vdW-DF2": 0.52, "r²SCAN+rVV10": 0.29, "optB88-vdW": -0.03, "BEEF-vdW": 0.77}, {"member": "R = dodecyl", "rev-vdW-DF2": 0.33, "r²SCAN+rVV10": 0.28, "optB88-vdW": -0.12, "BEEF-vdW": 0.83}, {"member": "R = octadecyl", "rev-vdW-DF2": -0.17, "r²SCAN+rVV10": -0.2, "optB88-vdW": -0.81, "BEEF-vdW": 0.38}], "agreement": {"margin": 0.1, "all methods": {"on_each_member's_sign": {"agree": 3, "disagree": 2, "too_close_to_tell": 1}, "on_each_pair's_order": {"agree": 13, "disagree": 0, "too_close_to_tell": 2}}, "r²SCAN+rVV10 against rev-vdW-DF2": {"on_each_member's_sign": {"agree": 6, "disagree": 0}, "on_each_pair's_order": {"agree": 13, "disagree": 0, "too_close_to_tell": 2}, "mean_difference": -0.0867, "mean_absolute_difference_as_percent_of_the_mean_size": 15.1, "mean_absolute_difference_in_changes_between_members_as_percent_of_their_mean_size": 16.0}, "optB88-vdW against rev-vdW-DF2": {"on_each_member's_sign": {"agree": 4, "disagree": 1, "too_close_to_tell": 1}, "on_each_pair's_order": {"agree": 13, "disagree": 0, "too_close_to_tell": 2}, "mean_difference": -0.39, "mean_absolute_difference_as_percent_of_the_mean_size": 67.8, "mean_absolute_difference_in_changes_between_members_as_percent_of_their_mean_size": 48.9}, "BEEF-vdW against rev-vdW-DF2": {"on_each_member's_sign": {"agree": 5, "disagree": 1}, "on_each_pair's_order": {"agree": 13, "disagree": 0, "too_close_to_tell": 2}, "mean_difference": 0.48, "mean_absolute_difference_as_percent_of_the_mean_size": 83.5, "mean_absolute_difference_in_changes_between_members_as_percent_of_their_mean_size": 32.3}}}, {"quantity": "the change of work function, in eV", "methods_and_checks": ["Plane-wave PAW DFT in VASP 6.6.1, at 0 K with no vibrations. rev-vdW-DF2 relaxed the structures, and r²SCAN+rVV10, optB88-vdW and BEEF-vdW are single points on those. These calculations missed our marks against measured monolayers, as their changes of work function are off by 69 to 87%, mostly too negative, and their energies are unchecked. A second, harder search of 55 random layers found a packing over 0.1 eV lower for 3 of them, by up to 0.3 eV (16%). It moved their changes of work function, which depend strongly on the packing, by about 0.14 eV (12%) on average, and by up to 1.6 eV."], "members": [{"member": "R = butyl", "rev-vdW-DF2": 0.23, "r²SCAN+rVV10": 0.47, "optB88-vdW": 0.32, "BEEF-vdW": 0.52}, {"member": "R = phenyl", "rev-vdW-DF2": -0.26, "r²SCAN+rVV10": -0.03, "optB88-vdW": -0.21, "BEEF-vdW": 0.06}, {"member": "R = octyl", "rev-vdW-DF2": -0.09, "r²SCAN+rVV10": 0.14, "optB88-vdW": -0.03, "BEEF-vdW": 0.23}, {"member": "R = 1H,1H,2H,2H-perfluorodecyl", "rev-vdW-DF2": 1.88, "r²SCAN+rVV10": 2.13, "optB88-vdW": 1.95, "BEEF-vdW": 2.22}, {"member": "R = dodecyl", "rev-vdW-DF2": -0.08, "r²SCAN+rVV10": 0.14, "optB88-vdW": -0.02, "BEEF-vdW": 0.23}, {"member": "R = octadecyl", "rev-vdW-DF2": -0.09, "r²SCAN+rVV10": 0.15, "optB88-vdW": -0.02, "BEEF-vdW": 0.23}], "agreement": {"margin": 0.3, "all methods": {"on_each_member's_sign": {"agree": 1, "disagree": 0, "too_close_to_tell": 5}, "on_each_pair's_order": {"agree": 6, "disagree": 0, "too_close_to_tell": 9}}, "r²SCAN+rVV10 against rev-vdW-DF2": {"on_each_member's_sign": {"agree": 1, "disagree": 0, "too_close_to_tell": 5}, "on_each_pair's_order": {"agree": 9, "disagree": 0, "too_close_to_tell": 6}, "mean_difference": 0.235, "mean_absolute_difference_as_percent_of_the_mean_size": 53.6, "mean_absolute_difference_in_changes_between_members_as_percent_of_their_mean_size": 1.6}, "optB88-vdW against rev-vdW-DF2": {"on_each_member's_sign": {"agree": 1, "disagree": 0, "too_close_to_tell": 5}, "on_each_pair's_order": {"agree": 9, "disagree": 0, "too_close_to_tell": 6}, "mean_difference": 0.0667, "mean_absolute_difference_as_percent_of_the_mean_size": 15.2, "mean_absolute_difference_in_changes_between_members_as_percent_of_their_mean_size": 2.1}, "BEEF-vdW against rev-vdW-DF2": {"on_each_member's_sign": {"agree": 1, "disagree": 0, "too_close_to_tell": 5}, "on_each_pair's_order": {"agree": 6, "disagree": 0, "too_close_to_tell": 9}, "mean_difference": 0.317, "mean_absolute_difference_as_percent_of_the_mean_size": 72.2, "mean_absolute_difference_in_changes_between_members_as_percent_of_their_mean_size": 2.4}}}]}